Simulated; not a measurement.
{"material": "Fm-3m Co₂MnSi(110) on P6₃/m Si₃N₄(10-10)", "family": "metals on semiconductors and insulators", "design": {"substrate": "Si3N4", "film": "Co2MnSi", "fit": 1}, "method": "One abrupt interface between two stoichiometric slabs in vacuum, at 0 K, with the film strained to the substrate. Indices are on the axes of each space group's standard setting. Each crystal was relaxed beforehand in r²SCAN+rVV10 in VASP. The learned potential PET-MAD ranked its faces and endings, and with D3 chose the arrangement, and but for magnetic metals and some other magnets set the film's thinning and inner displacements and each slab's far face, which DFT holds as they are. r²SCAN+rVV10 in our DFT code (PAW, 480 eV, dipole correction) relaxed up to 6 Å on each side of the interface, and the same atoms of each slab alone, for up to three pairs of endings. The values are those of the pair with the highest work of separation less the cost of its two cuts, which is the potential's less what the bare slabs gain in DFT. Band edges are those of the unstrained bulk crystals in HSE06, plus any spin–orbit shift from r²SCAN in VASP, lined up by the atoms' potentials in each slab's middle, and followed to the interface along any field there.", "check_against_measurements": {"summary": "The barriers were compared with published measurements on 249 pairs, whatever face was measured and with a pair's two barriers related by its measured gap, and were 0.45 eV off for electrons and 0.53 for holes (root mean square), with the largest misses on wide gaps. Their differences between two substrates under one metal beat predicting none, though for electrons only narrowly without the gaps of over 5 eV, but those between two metals on one substrate didn't: they were 0.44 eV off against 0.38, though 70% of those measured at 0.2 eV or more had the right sign. The works were compared with those of 62 pairs, mostly from liquid drops on ceramics or glass and then raised by 28% (the median by which the solid metals' calculated surface energies exceed their liquids' measured surface tensions), and were 0.76 J/m² too high on average, most of all on nitrides, SiC and diamond, and their differences were worse than predicting none (1.04 against 0.54 J/m²). The dipole is unchecked. Where two metals' barriers were calculated to differ by 0.65 eV or more, the measured difference was typically a third of that, so a ranking of metals is the calculation's, and may not hold in real contacts. The 25 electron barriers that were calculated at 0.6 eV or less, with 1.5 eV or more for holes, were 0.5 eV too low on average. About a fifth of the library was added after this comparison: most of its magnets, ordered alloys and semimetals, every crystal of over 24 atoms, and those with Pr, Nd or a noble gas. Eleven electron barriers with those metals, seven of them Cr's, were then 0.77 eV off, or 0.43 without Cr on BN, which was 2.2 eV too low. Three more were stopped unfinished.", "properties": {"electron barrier": {"bar": "missed, with an error in a change of substrate of 0.63 eV, against a bar of 0.40 and 1.31 for predicting no change", "least_change_taken_as_resolved": "0.65 eV"}, "hole barrier": {"bar": "missed, with an error in a change of substrate of 0.80 eV, against a bar of 0.40 and 1.71 for predicting no change", "least_change_taken_as_resolved": "0.8 eV"}}, "failed": {"a barrier's change between two metals on one substrate": "an error of 0.44 eV, against a bar of 0.40 and 0.38 for predicting no change", "work of separation": "an error in a change of 1.04 J/m², against a bar of 0.45 and 0.54 for predicting no change"}}, "known_limit": "Against measurements of liquid metals on crystals with a gap, this method's works of separation did worse than predicting no change. They are those of ideal, clean faces, and can be many times the measured ones, above all on diamond, SiC and nitrides.", "warnings": ["Nothing tests how far the two crystals would react in time, or whether this interface could be grown. Other faces, endings or oxygen contents can give very different values."], "caution": "Some of these results are doubtful; see the notes after them.", "substrate": {"formula": "Si3N4", "space_group": "P6_3/m", "lattice_lengths_A": [7.597, 7.597, 2.903], "face": "(10-10)", "cells_in_the_ending": 1, "outer_planes_before_relaxing": "Si, N₃ at 0.6 Å, Si at 1.1 Å, Si at 1.5 Å", "on_the_relaxed_bare_face": "each element's outermost atom lies at a depth of 0.0 Å for N and 0.1 Å for Si", "hse06_gap_eV": 5.79, "r2scan_rvv10_gap_without_spin_orbit_coupling_eV": 4.97, "spin_orbit_coupling_included": false, "bare_ionisation_energy_eV": 7.53, "bare_electron_affinity_eV": 1.74}, "film": {"formula": "Co2MnSi", "space_group": "Fm-3m", "lattice_lengths_A": [5.573, 5.573, 5.573], "face": "(110)", "cells_in_the_ending": 1, "outer_planes_before_relaxing": "Co₂MnSi, Co₂MnSi at 2.0 Å", "on_the_relaxed_bare_face": "each element's outermost atom lies at a depth of 0.0 Å for Mn, 0.1 Å for Co and 0.2 Å for Si", "note": "The lattice lengths are the unstrained crystal's, and the bare levels the strained film's.", "bare_work_function_eV": 4.8}, "fit": "2 cells of Co₂MnSi(110) on 2 of Si₃N₄(10-10), with [001] along [0001], in 44.1 Å² and 132 atoms; the film is strained by +4.2% and −3.6% in the plane and −0.3% along its normal", "values": {"electron_barrier_eV": 3.75, "hole_barrier_eV": 2.04, "work_of_separation_J_per_m2": 2.63, "shortest_distance_across_A": 2.06, "interface_dipole_eV": -0.69}, "standard_errors": {}, "definitions": {"electron_barrier_eV": "The substrate's conduction edge less the Fermi level.", "hole_barrier_eV": "The Fermi level less the substrate's valence edge.", "work_of_separation_J_per_m2": "The energy to part the interface into two relaxed slabs, with the film still strained.", "shortest_distance_across_A": "The shortest distance between an atom of the substrate and one of the film.", "interface_dipole_eV": "How far joining raises the film's levels against the substrate's, from where a common vacuum level puts them."}, "search": ["the learned potential PET-MAD, with D3's dispersion, relaxed 32 placings, and has a work of separation of 2.27 J/m² for this one", "Si₃N₄ ends, before relaxing and in one cell of its face, in Si, N₃ at 0.6 Å, Si at 1.1 Å, Si at 1.5 Å", "Co₂MnSi ends, before relaxing and in one cell of its face, in Co₂MnSi, Co₂MnSi at 2.0 Å", "the potential has no spin, and was given Ni in place of Co", "in the search, ferromagnetic Co₂MnSi kept its bulk's structure throughout"], "other_endings": [], "bonding": "shortest distance across 2.06 Å (Co–N, the film's atom first); contacts within 1.17 times their covalent radii and 0.7 Å of both atoms' shortest: Co–N 4.5 per nm² at 2.06 Å, Mn–N 2.3 per nm² at 2.31 Å, Co–Si 9.1 per nm² at 2.35–2.38 Å, Mn–Si 4.5 per nm² at 2.43–2.84 Å, Si–Si 2.3 per nm² at 2.58 Å", "structure": {"cell_A": [[5.805, 0.0, 0.0], [0.0, 7.597, 0.0], [0.0, 0.0, 43.2]], "symbols": "Si N N N Si Si N N Si Si N N N Si Si N N N Si Si N N Si Si N N N Si Si N N N Si Si N N Si Si N N N Si Si N N N Si Si N N Si Si N N N Si Si N N N Si Si N N Si Si N N N Si Si N N N Si Si N N Si Si N N N Si Co Co Mn Si Co Co Mn Si Co Co Mn Si Co Co Mn Si Co Co Mn Si Co Co Mn Si Co Co Mn Si Co Co Mn Si Co Co Mn Si Co Co Mn Si Co Co Mn Si Co Co Mn Si", "substrate_atoms": 84, "positions_from_the_learned_potential_A": [[0.72, 7.37, 7.04], [2.18, 3.79, 6.86], [2.18, 6.57, 6.98], [0.73, 1.39, 7.16], [2.18, 2.33, 7.56], [2.18, 5.01, 7.93], [0.73, 5.27, 8.89], [2.18, 2.35, 9.32], [0.73, 2.41, 10.26], [0.72, 5.4, 10.62], [2.18, 6.23, 11.06], [0.73, 1.01, 11.28], [0.73, 3.8, 11.29], [2.18, 0.22, 11.77], [0.73, 3.58, 13.01], [2.18, 7.6, 13.49], [2.18, 2.78, 13.51], [0.73, 5.17, 13.71], [2.18, 6.0, 14.16], [2.18, 1.38, 14.53], [0.73, 1.41, 15.48], [2.18, 6.19, 15.88], [0.73, 6.22, 16.83], [0.73, 1.59, 17.2], [2.18, 2.43, 17.65], [0.73, 4.82, 17.85], [0.73, 0.0, 17.87], [2.18, 4.01, 18.35], [0.73, 7.38, 19.59], [2.18, 3.82, 20.06], [2.18, 6.58, 20.12], [0.73, 1.38, 20.24], [2.18, 2.22, 20.69], [2.18, 5.17, 21.14], [0.73, 5.18, 22.11], [2.18, 2.43, 22.39], [0.73, 2.31, 23.32], [0.74, 5.05, 23.85], [2.18, 5.9, 24.41], [0.73, 0.66, 23.88], [0.75, 3.51, 24.53], [2.18, 0.04, 24.65], [3.63, 7.37, 7.04], [5.08, 3.79, 6.86], [5.08, 6.57, 6.98], [3.63, 1.39, 7.16], [5.08, 2.33, 7.56], [5.08, 5.01, 7.93], [3.63, 5.27, 8.89], [5.08, 2.35, 9.32], [3.63, 2.41, 10.26], [3.63, 5.4, 10.62], [5.08, 6.23, 11.06], [3.63, 1.01, 11.28], [3.63, 3.8, 11.29], [5.08, 0.22, 11.77], [3.63, 3.58, 13.01], [5.08, 7.6, 13.49], [5.08, 2.78, 13.51], [3.63, 5.17, 13.71], [5.08, 6.0, 14.16], [5.08, 1.38, 14.53], [3.63, 1.41, 15.48], [5.08, 6.19, 15.88], [3.63, 6.22, 16.83], [3.63, 1.59, 17.2], [5.08, 2.43, 17.65], [3.63, 4.82, 17.85], [3.63, 0.0, 17.87], [5.08, 4.01, 18.35], [3.63, 7.38, 19.59], [5.08, 3.82, 20.06], [5.08, 6.58, 20.12], [3.63, 1.38, 20.24], [5.08, 2.22, 20.69], [5.08, 5.17, 21.14], [3.63, 5.18, 22.11], [5.08, 2.43, 22.39], [3.62, 2.31, 23.32], [3.61, 5.05, 23.85], [5.08, 5.9, 24.37], [3.62, 0.66, 23.88], [3.6, 3.51, 24.53], [5.08, 0.04, 24.57], [0.73, 5.85, 36.34], [3.63, 5.85, 36.34], [5.08, 0.15, 36.34], [2.18, 0.15, 36.34], [3.63, 0.15, 34.38], [0.73, 0.15, 34.38], [2.18, 5.85, 34.38], [5.08, 5.85, 34.38], [0.73, 5.85, 32.41], [3.63, 5.85, 32.41], [5.08, 0.15, 32.41], [2.18, 0.15, 32.41], [3.63, 0.15, 30.45], [0.73, 0.15, 30.45], [2.18, 5.85, 30.45], [5.08, 5.85, 30.45], [0.73, 5.85, 28.49], [3.63, 5.85, 28.49], [5.08, 0.15, 28.49], [2.18, 0.15, 28.49], [3.63, 0.15, 26.52], [0.73, 0.15, 26.52], [2.18, 5.85, 26.52], [5.08, 5.85, 26.52], [0.73, 2.05, 36.34], [3.63, 2.05, 36.34], [5.08, 3.95, 36.34], [2.18, 3.95, 36.34], [3.63, 3.95, 34.38], [0.73, 3.95, 34.38], [2.18, 2.05, 34.38], [5.08, 2.05, 34.38], [0.73, 2.05, 32.41], [3.63, 2.05, 32.41], [5.08, 3.95, 32.41], [2.18, 3.95, 32.41], [3.63, 3.95, 30.45], [0.73, 3.95, 30.45], [2.18, 2.05, 30.45], [5.08, 2.05, 30.45], [0.73, 2.05, 28.49], [3.63, 2.05, 28.49], [5.08, 3.95, 28.49], [2.18, 3.95, 28.49], [3.63, 3.95, 26.52], [0.73, 3.95, 26.52], [2.18, 2.05, 26.52], [5.08, 2.05, 26.52]], "relaxed_positions_A": [[0.72, 7.37, 7.04], [2.18, 3.79, 6.86], [2.18, 6.57, 6.98], [0.73, 1.39, 7.16], [2.18, 2.33, 7.56], [2.18, 5.01, 7.93], [0.73, 5.27, 8.89], [2.18, 2.35, 9.32], [0.73, 2.41, 10.26], [0.72, 5.4, 10.62], [2.18, 6.23, 11.06], [0.73, 1.01, 11.28], [0.73, 3.8, 11.29], [2.18, 0.22, 11.77], [0.73, 3.58, 13.01], [2.18, 7.6, 13.49], [2.18, 2.78, 13.51], [0.73, 5.17, 13.71], [2.18, 6.0, 14.16], [2.18, 1.38, 14.53], [0.73, 1.41, 15.48], [2.18, 6.19, 15.88], [0.73, 6.22, 16.83], [0.73, 1.59, 17.2], [2.18, 2.43, 17.65], [0.73, 4.82, 17.85], [0.73, 0.0, 17.87], [2.18, 4.01, 18.35], [0.73, 7.38, 19.59], [2.18, 3.79, 20.05], [2.18, 6.57, 20.08], [0.73, 1.36, 20.32], [2.18, 2.21, 20.76], [2.18, 5.16, 21.09], [0.74, 5.18, 22.04], [2.18, 2.46, 22.48], [0.72, 2.55, 23.44], [0.73, 5.32, 23.77], [2.18, 6.19, 24.24], [0.72, 1.03, 24.33], [0.74, 3.82, 24.56], [2.18, 0.22, 24.82], [3.63, 7.37, 7.04], [5.08, 3.79, 6.86], [5.08, 6.57, 6.98], [3.63, 1.39, 7.16], [5.08, 2.33, 7.56], [5.08, 5.01, 7.93], [3.63, 5.27, 8.89], [5.08, 2.35, 9.32], [3.63, 2.41, 10.26], [3.63, 5.4, 10.62], [5.08, 6.23, 11.06], [3.63, 1.01, 11.28], [3.63, 3.8, 11.29], [5.08, 0.22, 11.77], [3.63, 3.58, 13.01], [5.08, 7.6, 13.49], [5.08, 2.78, 13.51], [3.63, 5.17, 13.71], [5.08, 6.0, 14.16], [5.08, 1.38, 14.53], [3.63, 1.41, 15.48], [5.08, 6.19, 15.88], [3.63, 6.22, 16.83], [3.63, 1.59, 17.2], [5.08, 2.43, 17.65], [3.63, 4.82, 17.85], [3.63, 0.0, 17.87], [5.08, 4.01, 18.35], [3.63, 7.38, 19.59], [5.08, 3.79, 20.06], [5.08, 6.57, 20.08], [3.63, 1.36, 20.32], [5.08, 2.21, 20.76], [5.08, 5.17, 21.11], [3.62, 5.18, 22.04], [5.08, 2.47, 22.48], [3.63, 2.55, 23.44], [3.63, 5.32, 23.77], [5.08, 6.24, 24.03], [3.63, 1.03, 24.33], [3.61, 3.82, 24.56], [5.08, 0.16, 24.78], [0.73, 6.22, 36.46], [3.63, 6.22, 36.46], [5.08, 0.52, 36.46], [2.18, 0.52, 36.46], [3.63, 0.52, 34.5], [0.73, 0.52, 34.5], [2.18, 6.22, 34.5], [5.08, 6.22, 34.5], [0.73, 6.22, 32.54], [3.63, 6.22, 32.54], [5.08, 0.52, 32.54], [2.18, 0.52, 32.54], [3.63, 0.52, 30.58], [0.72, 0.52, 30.58], [2.18, 6.21, 30.59], [5.08, 6.21, 30.58], [0.77, 6.21, 28.61], [3.58, 6.21, 28.61], [5.08, 0.52, 28.67], [2.18, 0.52, 28.63], [3.68, 0.54, 26.63], [0.68, 0.54, 26.63], [2.18, 6.11, 26.54], [5.08, 6.21, 26.85], [0.73, 2.42, 36.46], [3.63, 2.42, 36.46], [5.08, 4.32, 36.46], [2.18, 4.32, 36.46], [3.63, 4.32, 34.5], [0.73, 4.32, 34.5], [2.18, 2.42, 34.5], [5.08, 2.42, 34.5], [0.73, 2.42, 32.54], [3.63, 2.42, 32.54], [5.08, 4.32, 32.54], [2.18, 4.32, 32.54], [3.64, 4.32, 30.56], [0.72, 4.32, 30.56], [2.18, 2.43, 30.6], [5.08, 2.42, 30.58], [0.8, 2.42, 28.61], [3.56, 2.42, 28.61], [5.08, 4.32, 28.62], [2.18, 4.32, 28.52], [3.8, 4.28, 26.55], [0.56, 4.28, 26.56], [2.18, 2.56, 26.41], [5.08, 2.41, 26.93]], "largest_force_eV_per_A": 0.075}, "notes_on_the_results": {"warnings": ["The slab of Si₃N₄ carries a field, by which its levels are put 0.22 eV higher at the interface than in its middle. The values are less sure for that.", "Alone, the slab of Si₃N₄ has states deep in its gap, as a face that isn't fully reconstructed does. Its bare levels, the dipole and the work may therefore be far from a real surface's, and so may the line-up where the crystals hardly bond."]}, "run_times": ["structure search with the learned potential PET-MAD and D3 (132 atoms): 437 s on 16 vCPUs (AMD EPYC).", "r²SCAN+rVV10 potentials and edges of a bulk crystal in our DFT code (14 atoms): 7 s on 16 vCPUs (AMD EPYC).", "HSE06 band edges of a bulk crystal in our DFT code (14 atoms): 12 s on 16 vCPUs (AMD EPYC).", "r²SCAN+rVV10 relaxation of a slab in our DFT code, 3 runs (48 to 132 atoms): 127 to 1,842 s each on 16 vCPUs (Intel Xeon).", "r²SCAN+rVV10 single point of a slab in our DFT code, 3 runs (48 to 132 atoms): 144 to 543 s each on 16 vCPUs (Intel Xeon)."]}